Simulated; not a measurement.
{"property": "local vibrational modes of a defect", "host": "quartz-type GeO₂", "formula": "GeO2", "defect": "B on a site of Ge", "symbol": "B_Ge", "charge": "-1", "space_group_of_the_host": "P3_121", "series": ["Local modes of an atom on a site of Ge in quartz-type GeO₂", "Local modes of B_Ge in quartz-type GeO₂, by charge", "Local modes of B_Ge(-1) across hosts"], "method": "Every value is calculated by DFT, and not measured, in the plane-wave PAW program VASP 6.6.1, and is in the meta-GGA r²SCAN unless it's under another method's name. The cell has 72 sites, on the lattice of r²SCAN in our DFT code, with one mean-value k-point, a cutoff of 500 eV and the PAW files B_GW, Ge_d and O_GW_new. Its charge has a uniform background, and its forces no correction for that. Each run began with a rough one in PBEsol, from neutral atoms, whose mismatch in charge can set off a BRMIX warning there. The form and spin that it starts from were the lowest at this charge in HSE06, in a search of many sites, shapes and spins in our DFT code, on an earlier build, in which this charge is stable for some Fermi levels. That leaves out states whose carrier spreads into the host's bands. Such a search misses a lower form in about 4% of cases. r²SCAN relaxed that start, and moved the light atom (B#1) by ±0.02 Å along three axes. The other force constants began as the perfect supercell's in r²SCAN, with guessed springs for new bonds. Those that a local mode needs were then calculated, by further moves along it, until at least 95% of it lay along calculated moves. That analysis is by our own code. To compare methods, the screened hybrid HSE06 and the GGAs PBEsol and RPBE were each set to relax the defect in that cell, and to move it there along the highest of those modes, up to three (only the highest of a degenerate set), allowing for a small change in their shape. All keep that one lattice. Each method's own would change its values. There is no dispersion term, spin–orbit coupling, temperature or zero-point expansion of the lattice.", "lab_check": "For modes of heavier atoms, r²SCAN passed a check against 45 measured lines in semiconductors, with none in an oxide. It found no mode for one. Its harmonic values of the rest were 2.0% off on average and 9% at worst, and its changes between defects in one host were 8% off, with the right sign in 269 of the 270 that were over 3%. HSE06 was about 2% off, and PBEsol and RPBE 3 to 4% too low. Over both H and heavier atoms, 45 isotope shifts were 4.6% off. Most of the measured lines were read in abstracts, reviews and tables, and no mode in a gap of the host's bands was among them.", "known_error": "In 95 defects in oxides, nitrides and other crystals with wide gaps, a cell of about twice this size changed local modes by 0.5% on average and 2.6% at most, but for one that relaxed otherwise. A 2×2×2 k-mesh changed those of about 120 defects by 0.2% on average and 3% at most. Harder PAW files at 950 eV changed 115 defects' modes by 0.5% on average and 7% at most. Moving every atom changed three defects' by at most 0.2%. A mode near a band's edge can count as local in one cell and not in another, and one can be missed if it's weakly localised, above all in a gap, or if it lies mostly on a displaced neighbour. Under 1,000 cm⁻¹ HSE06's values, which come from its forces, are now and then rough. ", "definitions": "A local mode here lies outside the perfect crystal's phonon bands (over 1% above their top, or in a gap and 2.5% clear of them), and has at least 30% of its kinetic energy on the light atoms and their neighbours. The defect's other atoms may have modes of their own, which are given apart, and only where they were calculated and lie over 2% above the bands. The point group is that of the atoms within about 3 Å of the defect, to 0.05 Å. Modes that it makes degenerate are given as one, at their mean, since the cell's shape and its k-points can split them, and can lower the point group too. Wavenumbers are harmonic unless they're called anharmonic, and are for each element's commonest isotope. Whether a mode shows in infrared absorption or Raman scattering isn't calculated. A light atom's force constants and own wavenumbers are with every other atom held, along its three principal axes, and aren't lines of a spectrum. Its quartiles are those of the wavenumbers among which its kinetic energy along that axis is shared once all atoms move. Inside the host's bands these are rough, since they rest mostly on the perfect crystal's force constants, and are no sharp lines. A small v is a vacancy.", "notes": ["The perfect host's force constants were calculated with the PAW file Ge_d_GW in place of Ge_d."], "structure_in_r²SCAN": {"shape": "One B lies on a 4-fold site of Ge, with 4 O at 1.47 to 1.49 Å.", "point_group": "C2", "atoms_Å": {"B#1": "0.000 0.000 0.000", "O#2": "-0.559 -1.318 -0.351", "O#3": "1.421 -0.178 0.362", "O#4": "-0.700 0.585 1.179", "O#5": "-0.144 0.880 -1.195"}, "largest_force_left_eV/Å": 0.009}, "electrons_in_r²SCAN": {"net_spin_μB": 0, "least_gap_within_one_spin_at_the_k_point_eV": 3.62, "energies_of_other_net_spins_above_it_unrelaxed_eV": {"2 μB": 4.09}}, "top_of_the_host's_phonon_bands_in_r²SCAN": "985 cm⁻¹, from the force constants of a perfect cell of 126 sites. Those lack the long-range field of the longest longitudinal optical waves, which may lie higher, or in a gap. Without that field a gap among the optical bands can also close, and a mode in it then isn't listed.", "local_modes": [{"r²SCAN_wavenumber_cm⁻¹": 799, "degeneracy": 1, "lies": "in the gap between the host's phonon bands, from 613 to 855 cm⁻¹", "shares_of_its_kinetic_energy": {"B#1": 0.48, "O#2": 0.14, "O#3": 0.1, "O#4": 0.06, "O#5": 0.06}, "moves_for_a_longest_of_1": {"B#1": "-0.47 0.88 -0.04", "O#2": "0.25 -0.11 0.35", "O#3": "-0.01 -0.26 -0.28", "O#4": "-0.22 -0.18 0.09", "O#5": "0.26 0.11 -0.08"}, "changes_of_bonds_with_those_moves": {"B#1–O#2": 0.52, "B#1–O#3": 0.52, "B#1–O#4": -0.43, "B#1–O#5": -0.5}, "direction_of_B#1's_move": "87° from the c axis", "isotopes_in_r²SCAN": [{"change": "¹⁰B in place of ¹¹B at B#1", "wavenumber_cm⁻¹": 815, "shift_cm⁻¹": 16.7}], "by_method_cm⁻¹": {"r²SCAN": 799, "HSE06": 818, "PBEsol": 777, "RPBE": 768}, "methods'_range_as_%_of_their_mean": 6.3}, {"r²SCAN_wavenumber_cm⁻¹": 785, "degeneracy": 1, "lies": "in the gap between the host's phonon bands, from 613 to 855 cm⁻¹", "shares_of_its_kinetic_energy": {"B#1": 0.38, "O#2": 0.13, "O#3": 0.13, "O#5": 0.1, "O#4": 0.09}, "moves_for_a_longest_of_1": {"B#1": "0.21 0.12 0.97", "O#2": "0.23 0.32 0.28", "O#3": "0.39 0.04 0.27", "O#4": "-0.35 -0.17 -0.14", "O#5": "-0.32 -0.22 -0.15"}, "changes_of_bonds_with_those_moves": {"B#1–O#4": -0.72, "B#1–O#5": 0.75}, "direction_of_B#1's_move": "14° from the c axis", "isotopes_in_r²SCAN": [{"change": "¹⁰B in place of ¹¹B at B#1", "wavenumber_cm⁻¹": 799, "shift_cm⁻¹": 14.2}], "by_method_cm⁻¹": {"r²SCAN": 785, "HSE06": 804, "PBEsol": 764, "RPBE": 752}, "methods'_range_as_%_of_their_mean": 6.7}, {"r²SCAN_wavenumber_cm⁻¹": 777, "degeneracy": 1, "lies": "in the gap between the host's phonon bands, from 613 to 855 cm⁻¹", "shares_of_its_kinetic_energy": {"B#1": 0.42, "O#3": 0.17, "O#2": 0.15, "O#4": 0.06, "O#5": 0.05}, "moves_for_a_longest_of_1": {"B#1": "-0.78 -0.37 0.50", "O#2": "-0.09 0.00 -0.48", "O#3": "-0.06 -0.13 -0.51", "O#4": "-0.28 0.08 0.12", "O#5": "-0.03 -0.27 0.10"}, "changes_of_bonds_with_those_moves": {"B#1–O#2": -0.36, "B#1–O#3": 0.42, "B#1–O#4": -0.36, "B#1–O#5": 0.31}, "direction_of_B#1's_move": "60° from the c axis", "isotopes_in_r²SCAN": [{"change": "¹⁰B in place of ¹¹B at B#1", "wavenumber_cm⁻¹": 789, "shift_cm⁻¹": 11.9}], "by_method_cm⁻¹": {"r²SCAN": 777, "HSE06": 793, "PBEsol": 754, "RPBE": 745}, "methods'_range_as_%_of_their_mean": 6.3}, {"r²SCAN_wavenumber_cm⁻¹": 428, "degeneracy": 1, "lies": "in the gap between the host's phonon bands, from 330 to 444 cm⁻¹", "motion": "It's mostly a motion of other atoms, with under a tenth of its kinetic energy on B#1.", "shares_of_its_kinetic_energy": {"O#4": 0.18, "O#5": 0.16, "O#2": 0.15, "O#3": 0.12, "B#1": 0.05}, "moves_for_a_longest_of_1": {"B#1": "0.51 0.31 0.26", "O#2": "0.31 0.67 -0.50", "O#3": "0.67 -0.09 -0.44", "O#4": "0.28 0.87 0.40", "O#5": "0.85 -0.21 0.35"}, "changes_of_bonds_with_those_moves": {"B#1–O#4": 0.44, "B#1–O#5": -0.41}, "isotopes_in_r²SCAN": [{"change": "¹⁰B in place of ¹¹B at B#1", "wavenumber_cm⁻¹": 429, "shift_cm⁻¹": 1.0}]}], "light_atoms_in_r²SCAN": [{"atom": "B#1", "neighbours_Å": {"O#2": 1.474, "O#3": 1.477, "O#4": 1.49, "O#5": 1.491}, "principal_axes": [{"axis": "-0.76 -0.50 -0.41", "force_constant_eV/Å²": 28.5, "own_wavenumber_cm⁻¹": 838, "quartiles_cm⁻¹": [780, 860, 990]}, {"axis": "-0.59 0.80 0.12", "force_constant_eV/Å²": 24.6, "own_wavenumber_cm⁻¹": 780, "quartiles_cm⁻¹": [800, 800, 880]}, {"axis": "-0.26 -0.33 0.91", "force_constant_eV/Å²": 24.4, "own_wavenumber_cm⁻¹": 776, "quartiles_cm⁻¹": [780, 780, 850]}]}], "bonds_by_method_Å": {"mean from B#1 to O#2, O#3, O#4 and O#5": {"r²SCAN": 1.483, "HSE06": 1.477, "PBEsol": 1.485, "RPBE": 1.495}}, "host_crystal": {"primitive_cell_Å": ["4.9873 0.0000 0.0000", "-2.4936 4.3191 0.0000", "0.0000 0.0000 5.6746"], "supercell_matrices": {"72 sites": [[-1, -2, -1], [1, 2, -1], [2, 0, 1]]}}, "run_times": ["r²SCAN relaxation, force constants and local modes, in VASP, in the small cell (72 atoms): 8,588 s on 16 vCPUs (Intel Xeon).", "HSE06 relaxation and displacements, in VASP, in the small cell (72 atoms): 5,633 s on 32 vCPUs (AMD EPYC).", "PBEsol relaxation and displacements, in VASP, in the small cell (72 atoms): 481 s on 16 vCPUs (AMD EPYC).", "RPBE relaxation and displacements, in VASP, in the small cell (72 atoms): 561 s on 16 vCPUs (AMD EPYC).", "r²SCAN single point at another spin, in VASP, in the small cell (72 atoms): 155 s on 16 vCPUs (AMD EPYC)."]}